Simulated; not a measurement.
{"material": "amorphous Si₈₃Ta₉Y₈ oxide", "family": "silicate, aluminate and oxynitride glasses", "design": {"Al": 0, "Mg": 0, "Sr": 0, "La": 0, "Y": 8, "Sc": 0, "Ta": 9, "Ti": 0, "nitrogen": 0}, "nominal_atomic_percent": {"Si": 27.62, "Ta": 3.0, "Y": 2.66, "O": 66.72}, "method": "One small cell of this glass, which a learned potential quenched from the melt. r²SCAN in the DFT code relaxed the atoms without spin, in a cell whose volume the potential had set, and HSE06 was run on the result. A gap lies between a cell's highest filled and lowest empty levels at Γ, so tail and defect states count. The formation energy is from the elements' crystals and O₂ and N₂ molecules, with no correction. The quench is many orders of magnitude faster than any real melt's, and the glass has no hydrogen or pores, so a deposited film may be denser or lighter. This composition may crystallise or unmix when it is really melted.", "check_against_measurements": "None of these values has been checked against measurements.", "atoms_in_the_cell": {"O": 52, "Si": 22, "Ta": 2, "Y": 2}, "shows_crystalline_order": false, "formation_energy_ev_per_atom": -2.967, "r2scan_gap_ev": 4.0, "hse06_gap_ev": 5.169, "relaxation": {"converged": true, "steps": 13, "energy_change_ev": -0.196, "largest_force_left_ev_per_angstrom": 0.033}, "structure_from_the_learned_potential": {"cubic_cell_side_angstrom": 10.615, "positions_angstrom": {"O": [[6.836, 3.893, 3.322], [1.177, 10.326, 0.584], [4.439, 3.284, 2.137], [9.121, 2.922, 4.638], [1.859, 5.274, 9.89], [3.523, 2.955, 10.397], [5.248, 3.714, 7.805], [7.494, 9.719, 7.284], [9.742, 8.678, 6.479], [1.15, 3.447, 5.394], [6.057, 6.856, 8.01], [4.203, 7.642, 6.303], [2.978, 8.088, 4.093], [8.796, 5.531, 10.103], [0.568, 9.27, 8.649], [7.561, 7.389, 5.929], [0.779, 7.79, 0.194], [0.518, 1.079, 4.175], [2.71, 0.106, 2.845], [7.825, 9.594, 4.624], [2.09, 6.651, 2.115], [7.324, 5.798, 1.612], [6.486, 2.749, 5.586], [3.625, 7.035, 8.797], [1.67, 8.333, 6.344], [10.021, 6.244, 1.805], [10.368, 4.296, 8.431], [5.053, 9.326, 8.161], [4.548, 0.737, 1.131], [6.388, 1.047, 8.672], [2.309, 5.911, 5.301], [0.398, 8.718, 2.656], [9.004, 3.771, 1.426], [0.447, 6.715, 7.947], [6.057, 5.28, 5.86], [3.954, 8.683, 1.788], [8.141, 5.347, 7.54], [10.093, 1.226, 1.867], [6.11, 2.687, 0.173], [2.197, 4.621, 7.512], [9.407, 9.399, 0.039], [0.491, 3.409, 2.935], [7.375, 1.32, 3.557], [0.779, 3.069, 0.447], [7.626, 9.865, 1.946], [8.131, 1.075, 0.01], [6.938, 9.46, 9.965], [4.717, 5.278, 0.562], [5.422, 10.184, 3.355], [8.044, 3.17, 9.038], [3.862, 3.751, 5.582], [4.602, 6.299, 2.999]], "Si": [[0.354, 9.266, 10.262], [1.029, 5.296, 8.518], [2.782, 7.466, 5.564], [0.125, 2.665, 4.37], [10.314, 2.815, 1.569], [5.406, 3.811, 6.223], [4.624, 2.336, 0.778], [2.387, 4.389, 5.889], [8.019, 10.112, 0.388], [4.674, 7.765, 7.867], [8.815, 4.569, 8.786], [8.173, 8.883, 6.063], [7.492, 2.756, 4.286], [0.606, 7.351, 1.726], [4.184, 10.246, 2.284], [6.468, 10.036, 8.506], [3.459, 7.432, 2.713], [0.424, 8.245, 7.379], [6.972, 6.195, 6.828], [7.057, 10.373, 3.398], [7.158, 2.025, 9.73], [8.802, 5.363, 1.103]], "Ta": [[5.666, 4.966, 2.161], [0.839, 10.595, 2.512]], "Y": [[4.074, 4.922, 9.119], [2.331, 4.29, 1.146]]}}, "structure_relaxed_by_dft": {"cubic_cell_side_angstrom": 10.615, "positions_angstrom": {"O": [[6.878, 3.913, 3.341], [1.2, 10.323, 0.604], [4.531, 3.393, 2.145], [9.148, 2.923, 4.625], [1.826, 5.256, 9.884], [3.481, 3.017, 10.492], [5.237, 3.744, 7.793], [7.467, 9.665, 7.32], [9.713, 8.661, 6.507], [1.172, 3.462, 5.323], [5.97, 6.794, 8.007], [4.173, 7.665, 6.319], [2.965, 8.107, 4.087], [8.812, 5.47, 10.139], [0.566, 9.284, 8.641], [7.539, 7.368, 5.953], [0.766, 7.813, 0.164], [0.515, 1.063, 4.157], [2.713, 0.169, 2.843], [7.803, 9.589, 4.662], [2.123, 6.67, 2.068], [7.446, 5.874, 1.733], [6.502, 2.742, 5.596], [3.558, 7.03, 8.801], [1.638, 8.34, 6.325], [10.141, 6.16, 1.774], [10.352, 4.296, 8.396], [5.034, 9.293, 8.225], [4.569, 0.81, 1.178], [6.387, 1.011, 8.663], [2.329, 5.916, 5.292], [0.409, 8.701, 2.638], [8.957, 3.733, 1.481], [0.455, 6.718, 7.952], [6.052, 5.269, 5.827], [3.939, 8.745, 1.791], [8.088, 5.34, 7.583], [10.054, 1.153, 1.87], [6.07, 2.703, 0.1], [2.193, 4.615, 7.492], [9.43, 9.454, 0.049], [0.509, 3.313, 2.85], [7.398, 1.324, 3.561], [0.618, 3.008, 0.345], [7.644, 9.862, 1.974], [8.081, 1.087, 0.04], [6.947, 9.456, 9.998], [5.095, 5.309, 0.473], [5.43, 10.203, 3.366], [8.05, 3.141, 9.03], [3.867, 3.756, 5.563], [4.609, 6.35, 2.952]], "Si": [[0.366, 9.296, 10.25], [1.022, 5.28, 8.485], [2.768, 7.474, 5.565], [0.139, 2.657, 4.337], [10.232, 2.729, 1.527], [5.41, 3.804, 6.216], [4.643, 2.41, 0.817], [2.399, 4.389, 5.877], [8.018, 10.124, 0.411], [4.62, 7.753, 7.892], [8.804, 4.549, 8.791], [8.144, 8.855, 6.094], [7.503, 2.767, 4.289], [0.638, 7.349, 1.688], [4.196, 10.299, 2.298], [6.451, 10.002, 8.539], [3.461, 7.477, 2.695], [0.414, 8.243, 7.379], [6.924, 6.175, 6.84], [7.07, 10.376, 3.42], [7.135, 2.009, 9.709], [8.839, 5.331, 1.137]], "Ta": [[5.746, 5.036, 2.158], [0.852, 10.58, 2.514]], "Y": [[4.115, 4.939, 9.152], [2.134, 4.211, 1.113]]}}, "run_times": ["a learned potential's quench at 7 K/ps in LAMMPS, 4 melts to a run, 4 runs (400 to 402 atoms): 4,145 to 4,841 s each on 4 vCPUs (AMD EPYC).", "a learned potential's quench of 6 small cells in LAMMPS (78 atoms): 269 s on 4 vCPUs (AMD EPYC).", "r²SCAN relaxation, 6 runs (78 to 81 atoms): 43 to 87 s each on 16 vCPUs (AMD EPYC, Intel Xeon).", "r²SCAN single point, 6 runs (78 to 81 atoms): 6 to 11 s each on 16 vCPUs (AMD EPYC, Intel Xeon).", "HSE06 single point, 6 runs (78 to 81 atoms): 15 to 29 s each on 16 vCPUs (AMD EPYC, Intel Xeon)."]}